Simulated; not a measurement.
{"formula": "Ra2InRuO6", "space_group": "Fm-3m", "property": "Bader charges", "method": {"name": "r²SCAN, with Bader's analysis of the density", "program": "our DFT code", "known_error": "In our tests on over 100 crystals, our DFT code's and VASP's mean charges of an element differed by 0.01 e in the median, and by about 0.3 e at most, in perchlorates, where our DFT code's match a calculation with all the electrons."}, "notes": ["A Bader charge is not an oxidation state: in a salt it's usually smaller, and in an alloy it also counts how the atoms share the space.", "Our own script averages the atoms' charges, and gives any maximum of the density on a bond between two like atoms of a non-metal or metalloid to those atoms.", "The values leave out spin–orbit coupling.", "The remaining notes are on the crystal's structure and ground state.", "Nearly all the compounds of Ra from which the hull is built are copies of like elements' compounds, so a missing competing phase is likelier than usual.", "The magnetic orders were compared without spin–orbit coupling, which is strong on Ru, and can change which is lowest.", "r²SCAN can choose the wrong magnetic order, or give one to a crystal that really has none."], "caution": "The crystal's structure or ground state is in some doubt; see the notes after the results.", "values": {"mean_charges_e": {"Ra": 1.63, "In": 1.99, "Ru": 2.09, "O": -1.22}, "mean_basin_volumes_Å3": {"Ra": 23.8, "In": 11.2, "Ru": 9.8, "O": 12.5}}, "structure": {"cell": {"a": 8.313}, "sites": [["Ra", "8c", 0.25, 0.25, 0.25], ["In", "4a", 0, 0, 0], ["Ru", "4b", 0.5, 0.5, 0.5], ["O", "24e", 0.2621, 0, 0]], "relaxed_in": "r²SCAN", "starting_structure": "a guess, made by putting other elements into another crystal's structure, with its cell estimated from like compounds, by learned potentials and a fit to DFT's volumes"}, "ground_state": {"method": "r²SCAN", "program": "our DFT code", "energy_above_hull_meV_per_atom": 0, "magnetic_order": "antiferromagnetic"}, "notes_on_the_results": {"notes": ["The remaining notes are on the crystal's structure and ground state.", "Without a U, the gap in r²SCAN of a compound with moments on an open d shell can be several times too narrow."]}, "run_times": {"this_property": ["Our DFT code, r²SCAN single point with Bader charges (20 atoms, 150 k-points, spin-polarised): 11 s on 16 vCPUs (AMD EPYC)."]}}